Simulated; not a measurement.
{"material": "amorphous Al₄₇Si₄₆La₇ oxide", "family": "silicate, aluminate and oxynitride glasses", "design": {"Al": 47, "Mg": 0, "Sr": 0, "La": 7, "Y": 0, "Sc": 0, "Ta": 0, "Ti": 0, "nitrogen": 0}, "nominal_atomic_percent": {"Al": 17.22, "Si": 16.85, "La": 2.56, "O": 63.37}, "method": "One small cell of this glass, which a learned potential quenched from the melt. r²SCAN in the DFT code relaxed the atoms without spin, in a cell whose volume the potential had set, and HSE06 was run on the result. A gap lies between a cell's highest filled and lowest empty levels at Γ, so tail and defect states count. The formation energy is from the elements' crystals and O₂ and N₂ molecules, with no correction. The quench is many orders of magnitude faster than any real melt's, and the glass has no hydrogen or pores, so a deposited film may be denser or lighter. This composition may crystallise or unmix when it is really melted.", "check_against_measurements": "None of these values has been checked against measurements.", "atoms_in_the_cell": {"Al": 14, "La": 2, "O": 52, "Si": 14}, "shows_crystalline_order": false, "formation_energy_ev_per_atom": -3.035, "r2scan_gap_ev": 4.017, "hse06_gap_ev": 5.163, "relaxation": {"converged": true, "steps": 6, "energy_change_ev": -0.104, "largest_force_left_ev_per_angstrom": 0.038}, "structure_from_the_learned_potential": {"cubic_cell_side_angstrom": 10.406, "positions_angstrom": {"Al": [[5.254, 4.861, 2.607], [5.098, 8.317, 7.09], [3.841, 2.175, 3.239], [3.782, 0.756, 0.982], [7.158, 7.419, 2.149], [2.738, 9.604, 7.276], [3.106, 3.988, 0.579], [0.186, 8.785, 5.289], [6.292, 0.179, 2.725], [2.844, 4.341, 4.806], [10.245, 9.156, 8.144], [2.386, 7.204, 8.424], [5.241, 6.289, 9.986], [7.12, 8.426, 9.522]], "La": [[9.788, 5.797, 0.688], [4.559, 1.988, 7.565]], "O": [[4.485, 5.088, 0.984], [5.927, 4.903, 9.125], [8.034, 4.307, 4.852], [5.958, 2.936, 6.103], [6.26, 8.785, 2.969], [5.842, 7.911, 5.56], [4.24, 3.848, 3.686], [1.226, 0.454, 3.401], [1.576, 8.799, 8.488], [9.189, 1.456, 3.278], [6.877, 2.404, 9.355], [10.208, 0.502, 8.076], [9.651, 4.222, 2.64], [6.95, 0.621, 4.223], [0.772, 1.7, 5.823], [6.791, 4.005, 2.533], [8.186, 6.123, 2.747], [10.049, 8.152, 6.783], [8.733, 8.132, 1.543], [1.559, 5.677, 8.348], [5.606, 6.518, 3.18], [3.209, 1.544, 4.761], [2.925, 9.659, 0.819], [6.944, 10.117, 9.288], [2.842, 3.981, 6.573], [8.446, 1.934, 5.84], [7.881, 3.97, 7.489], [9.335, 9.91, 4.884], [9.121, 8.613, 9.536], [6.507, 7.308, 0.472], [1.788, 9.769, 5.702], [2.788, 6.008, 4.472], [8.422, 4.575, 9.995], [5.895, 7.625, 8.526], [0.577, 2.259, 1.652], [4.501, 10.005, 7.22], [1.6, 3.567, 3.796], [2.36, 0.963, 7.754], [4.828, 1.066, 10.027], [10.143, 10.343, 1.192], [0.99, 7.886, 4.036], [0.813, 8.004, 0.525], [2.65, 7.253, 2.103], [3.409, 7.769, 7.149], [6.958, 0.761, 1.226], [3.279, 2.438, 1.491], [1.494, 4.585, 1.257], [3.764, 8.385, 4.046], [4.635, 0.727, 2.571], [0.801, 3.091, 8.045], [3.063, 3.708, 9.234], [3.339, 7.234, 10.001]], "Si": [[2.477, 7.381, 3.734], [2.045, 4.163, 8.015], [0.841, 1.559, 7.467], [7.272, 3.998, 9.007], [8.477, 0.827, 4.636], [5.306, 7.895, 4.061], [9.808, 8.89, 0.656], [1.773, 0.821, 4.899], [0.786, 3.649, 2.432], [0.028, 0.962, 2.409], [6.48, 0.996, 10.125], [8.113, 4.578, 3.261], [2.497, 8.124, 0.773], [7.53, 3.278, 6.054]]}}, "structure_relaxed_by_dft": {"cubic_cell_side_angstrom": 10.406, "positions_angstrom": {"Al": [[5.256, 4.85, 2.62], [5.069, 8.296, 7.079], [3.827, 2.162, 3.242], [3.799, 0.767, 0.966], [7.17, 7.421, 2.165], [2.731, 9.613, 7.275], [3.094, 3.998, 0.578], [0.167, 8.768, 5.298], [6.31, 0.18, 2.74], [2.837, 4.346, 4.812], [10.224, 9.183, 8.117], [2.333, 7.214, 8.401], [5.292, 6.256, 9.976], [7.092, 8.434, 9.518]], "La": [[9.772, 5.804, 0.744], [4.574, 1.953, 7.519]], "O": [[4.495, 5.084, 0.982], [5.966, 4.872, 9.125], [8.053, 4.3, 4.865], [5.997, 2.926, 6.111], [6.266, 8.78, 2.982], [5.83, 7.896, 5.555], [4.24, 3.83, 3.694], [1.221, 0.472, 3.4], [1.55, 8.819, 8.479], [9.174, 1.481, 3.282], [6.959, 2.396, 9.39], [10.18, 0.52, 8.034], [9.658, 4.23, 2.652], [6.949, 0.628, 4.244], [0.781, 1.717, 5.814], [6.803, 4.011, 2.547], [8.21, 6.13, 2.767], [10.013, 8.146, 6.788], [8.732, 8.146, 1.556], [1.526, 5.682, 8.318], [5.618, 6.507, 3.183], [3.211, 1.513, 4.762], [2.94, 9.664, 0.796], [6.917, 10.117, 9.248], [2.841, 3.986, 6.577], [8.465, 1.921, 5.855], [7.933, 3.951, 7.506], [9.343, 9.909, 4.86], [9.112, 8.648, 9.534], [6.534, 7.292, 0.472], [1.762, 9.762, 5.713], [2.807, 6.013, 4.452], [8.444, 4.615, 9.996], [5.866, 7.605, 8.536], [0.57, 2.264, 1.644], [4.494, 9.991, 7.206], [1.602, 3.552, 3.807], [2.349, 0.964, 7.743], [4.867, 1.103, 10.039], [10.132, 10.347, 1.204], [0.977, 7.873, 4.04], [0.792, 8.023, 0.526], [2.631, 7.255, 2.088], [3.38, 7.765, 7.144], [7.003, 0.69, 1.229], [3.265, 2.438, 1.488], [1.498, 4.59, 1.29], [3.756, 8.384, 4.024], [4.654, 0.74, 2.554], [0.79, 3.097, 8.043], [3.049, 3.745, 9.233], [3.276, 7.233, 9.979]], "Si": [[2.469, 7.387, 3.719], [2.025, 4.171, 8.008], [0.835, 1.572, 7.456], [7.321, 3.984, 9.017], [8.485, 0.833, 4.646], [5.296, 7.886, 4.06], [9.792, 8.902, 0.65], [1.762, 0.807, 4.908], [0.787, 3.644, 2.45], [0.017, 0.972, 2.418], [6.515, 0.998, 10.132], [8.12, 4.584, 3.285], [2.479, 8.131, 0.753], [7.566, 3.269, 6.071]]}}, "run_times": ["a learned potential's quench at 7 K/ps in LAMMPS, 4 melts to a run, 4 runs (399 to 401 atoms): 4,116 to 4,757 s each on 4 vCPUs (AMD EPYC).", "a learned potential's quench of 6 small cells in LAMMPS (82 atoms): 226 s on 4 vCPUs (AMD EPYC).", "r²SCAN relaxation, 6 runs (79 to 82 atoms): 27 to 59 s each on 16 vCPUs (AMD EPYC).", "r²SCAN single point, 6 runs (79 to 82 atoms): 5 to 7 s each on 16 vCPUs (AMD EPYC).", "HSE06 single point, 6 runs (79 to 82 atoms): 12 to 22 s each on 16 vCPUs (AMD EPYC)."]}